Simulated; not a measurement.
{"series": "Defects on a site of O in monoclinic HfO2, at the charge +3", "what_changes": "the guest", "about": "These values are gathered from the members' own records, and the series may have further members that aren't given here. A pair of members is compared in the methods that have both. The methods disagree on it if two put it in opposite orders, each by more than any stated margin, and it's otherwise too close to tell if one is within that margin. Signs are counted likewise. A percentage is null where the mean size is within the margin. Agreement between methods doesn't show that they're right.", "quantities": [{"quantity": "the relaxation volume with the Fermi level tied to the conduction band's edge, in Å³", "methods_and_checks": ["Plane-wave PAW DFT, from supercells' stresses, with each method on its own lattice. Against measurements, and as a share of their mean size, HSE06 missed the volumes of 12 dopants in Si, Ge, GaAs and diamond by 20% on average, the pressure shifts of 16 levels in Si, Ge, GaAs and InP by 19%, and the traceless dipoles of 6 defects in Si and diamond by 26%, with every clear sign right. Most of those levels' shifts are largely the band's own. No other host was checked, and so no oxide or nitride."], "members": [{"member": "Br on a site of O", "HSE06": 12.6, "DD-r²SCAN": 14.5, "r²SCAN": 14.1}, {"member": "C on a site of O", "HSE06": 0.1, "DD-r²SCAN": 0.8, "r²SCAN": 0.6}], "agreement": {"margin": 0.7, "all methods": {"on_each_member's_sign": {"agree": 1, "disagree": 0, "too_close_to_tell": 1}, "on_each_pair's_order": {"agree": 1, "disagree": 0}}, "DD-r²SCAN against HSE06": {"on_each_member's_sign": {"agree": 1, "disagree": 0, "too_close_to_tell": 1}, "on_each_pair's_order": {"agree": 1, "disagree": 0}, "mean_difference": 1.3, "mean_absolute_difference_as_percent_of_the_mean_size": 20.5, "mean_absolute_difference_in_changes_between_members_as_percent_of_their_mean_size": 9.6}, "r²SCAN against HSE06": {"on_each_member's_sign": {"agree": 1, "disagree": 0, "too_close_to_tell": 1}, "on_each_pair's_order": {"agree": 1, "disagree": 0}, "mean_difference": 1.0, "mean_absolute_difference_as_percent_of_the_mean_size": 15.7, "mean_absolute_difference_in_changes_between_members_as_percent_of_their_mean_size": 8.0}}}]}